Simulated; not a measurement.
{"property": "segregation of a dopant, solute or vacancy to a planar fault", "host": "Si", "host_structure": "diamond-cubic", "fault": "intrinsic stacking fault on (1 1 1)", "guest": "V on a site of Si, at a charge of +1", "series": ["Guests on sites of Si at the intrinsic stacking fault on (1 1 1) in diamond-cubic Si"], "definition": "A segregation energy is that of the cell with the guest at a site, less that with it at the reference, 12.2 Å from the fault's middle. A negative one means that the fault binds the guest. The cell has a uniform background of opposite charge, and no free carriers. The record is for this charge alone, which needn't be the stable one.", "method": "r²SCAN, with plane waves and PAW, in a fixed periodic cell of 192 sites, in which the faults lie 25 Å apart and the guest 13.3 Å from its images. The learned potential PET-MAD, which knows no charge, relaxed 24 starts, with the guest or its neighbours pushed off each site. r²SCAN relaxed every atom, from each ideal site, shaken and without symmetry. The plane waves faded out smoothly about a cutoff of 390 eV, with Gaussian smearing of 0.01 eV, and energies are taken to zero width. The k-mesh was 2×2×1, shifted off Γ. The DFT code's search for lower electronic states ran on each final structure, and included magnetic ones. HSE06 and PBEsol repeated the main sites as single points on r²SCAN's structures, at 360 and 360 eV. The structures were scaled by 0.998 for PBEsol, which brings the pure host to that functional's own volume. There is no spin–orbit coupling, and no vibration or temperature. Neighbours are listed out to 2.88 Å, or to 1.22 times the nearest one's distance if that is more.", "known_errors": "No segregation energy has been checked against a measurement. Wider or longer cells moved ten guests' energies by 0.003 eV (3%) on average, and at most by 0.019. A search with about three times the starts, and harder shakes, changed one of 32 cases drawn at random by over 0.01 eV: an interstitial H, by 0.08. None of those guests had a lone pair.", "doubts": ["Some of these results are doubtful; see the notes after them."], "segregation_energy_on_the_site_nearest_the_fault's_middle_eV": {"r2SCAN": 0.023, "HSE06": 0.008, "PBEsol": 0.048}, "agreement": "A method is within 0.01 of zero, so the sign is unsure. They span 0.04, or 152% of their mean size.", "lowest_site_near_the_fault": {"height_ang": -3.56, "segregation_energy_eV": {"r2SCAN": 0.005, "HSE06": -0.002, "PBEsol": 0.022}}, "sites": [{"height_ang": -0.4, "segregation_energy_eV": {"r2SCAN": 0.023, "HSE06": 0.008, "PBEsol": 0.048}, "r2SCAN": {"without_the_guest": {"stacking": "hexagonal", "neighbours_ang": "3 Si at 2.360, 1 Si at 2.374", "bader_charge_e": -0.01}, "neighbours_ang": "2 Si at 2.449, 2 Si at 2.454", "move_off_the_site_ang": 0.04, "bader_charge_e": 0.94, "moment_muB": 1.32, "gap_on_a_mesh_that_misses_the_band_edges_eV": 0.0}}, {"height_ang": -2.77, "segregation_energy_eV": {"r2SCAN": 0.044, "HSE06": 0.033, "PBEsol": 0.047}, "r2SCAN": {"without_the_guest": {"stacking": "hexagonal", "neighbours_ang": "3 Si at 2.359, 1 Si at 2.374", "bader_charge_e": -0.01}, "neighbours_ang": "2 Si at 2.435, 1 Si at 2.448, 1 Si at 2.453", "move_off_the_site_ang": 0.04, "bader_charge_e": 0.93, "moment_muB": 1.29, "gap_on_a_mesh_that_misses_the_band_edges_eV": 0.0}}, {"height_ang": -3.56, "segregation_energy_eV": {"r2SCAN": 0.005, "HSE06": -0.002, "PBEsol": 0.022}, "r2SCAN": {"without_the_guest": {"stacking": "cubic", "neighbours_ang": "4 Si at 2.358", "bader_charge_e": 0.01}, "neighbours_ang": "3 Si at 2.445, 1 Si at 2.450", "move_off_the_site_ang": 0.05, "bader_charge_e": 0.94, "moment_muB": 1.26, "gap_on_a_mesh_that_misses_the_band_edges_eV": 0.0}}, {"height_ang": -5.92, "segregation_energy_eV": {"r2SCAN": 0.042}, "r2SCAN": {"without_the_guest": {"stacking": "cubic", "neighbours_ang": "4 Si at 2.357", "bader_charge_e": 0.0}, "neighbours_ang": "3 Si at 2.437, 1 Si at 2.440", "move_off_the_site_ang": 0.03, "bader_charge_e": 0.93, "moment_muB": 1.21, "gap_on_a_mesh_that_misses_the_band_edges_eV": 0.0}}, {"height_ang": -9.84, "segregation_energy_eV": {"r2SCAN": 0.001}, "r2SCAN": {"without_the_guest": {"stacking": "cubic", "neighbours_ang": "4 Si at 2.357", "bader_charge_e": 0.0}, "neighbours_ang": "4 Si at 2.438", "move_off_the_site_ang": 0.01, "bader_charge_e": 0.92, "moment_muB": 1.21, "gap_on_a_mesh_that_misses_the_band_edges_eV": 0.0}}, {"height_ang": -12.2, "role": "the reference", "stands_at_eV": 0.0, "r2SCAN": {"without_the_guest": {"stacking": "cubic", "neighbours_ang": "4 Si at 2.357", "bader_charge_e": 0.0}, "neighbours_ang": "4 Si at 2.438", "move_off_the_site_ang": 0.0, "bader_charge_e": 0.92, "moment_muB": 1.2, "gap_on_a_mesh_that_misses_the_band_edges_eV": 0.0}}], "clean_fault_r2SCAN": {"energy_mJ_per_m2": 54.6, "expansion_along_the_normal_ang": 0.042, "volume_for_each_site_ang3": 20.21}, "perfect_crystal_r2SCAN": {"space_group": "Fd-3m (227)", "unstrained_cell_to_which_the_indices_refer": {"a_ang": 5.444, "b_ang": 5.444, "c_ang": 5.444, "alpha": 90.0, "beta": 90.0, "gamma": 90.0}, "bulk_modulus_at_fixed_shape_and_sites_GPa": 97, "unstrained_gap_eV": 0.77}, "structures_r2SCAN": {"about": "The atoms are those nearest the guest, in Å from it, with z along the fault's normal.", "cell_ang": [[11.55, -6.668, 0.0], [0.0, 13.336, 0.0], [0.0, 0.0, 25.189]], "at_a_height_of_-0.4_ang": ["V 0.000 0.000 0.000", "Si 2.006 1.159 0.788", "Si -0.022 -0.011 -2.449", "Si -0.050 -2.317 0.807", "Si -2.031 1.115 0.807", "Si 1.903 1.099 3.147", "Si 1.900 -3.346 -0.034", "Si -1.948 3.318 -0.034", "Si 3.860 -0.017 -0.036", "Si 1.915 3.353 -0.036", "Si -0.033 -2.261 3.160", "Si -1.975 1.103 3.160", "Si 1.916 1.107 -3.202", "Si -1.974 -3.374 -0.035", "Si -3.909 -0.022 -0.035", "Si -0.021 -2.242 -3.206", "Si -1.953 1.104 -3.207", "Si -0.038 -0.021 3.923"], "at_the_reference": ["V 0.000 0.000 0.000", "Si -1.996 1.152 -0.791", "Si 1.997 1.130 -0.824", "Si 0.019 -2.294 -0.824", "Si -0.024 0.013 2.439", "Si 1.926 -1.113 3.138", "Si -1.918 1.107 -3.147", "Si 1.920 3.336 0.004", "Si -1.930 -3.331 0.004", "Si -3.878 -0.001 0.007", "Si 3.879 -0.005 -0.004", "Si -1.939 3.359 0.007", "Si 1.944 -3.358 -0.004", "Si -0.010 2.244 3.166", "Si 1.944 1.113 -3.170", "Si -1.950 -1.116 3.166", "Si 0.008 -2.240 -3.170"]}, "notes_on_the_results": {"doubts": ["At some sites the cell has almost no gap, so a level is partly filled, and the guest needn't have the cell's charge.", "The cell has no gap at any site in r²SCAN, so this may be a neutral V beside a hole in the valence band."]}, "run_times": ["r²SCAN relaxation of the perfect crystal, in the DFT code (2 atoms): 6 s on 8 vCPUs (AMD EPYC).", "r²SCAN relaxation of a fault, with single points of it and of the perfect crystal, in the DFT code (16 atoms): 24 s on 16 vCPUs (AMD EPYC).", "a search of a guest's sites and forms on the learned potential PET-MAD (192 atoms): 111 s on 16 vCPUs (AMD EPYC).", "r²SCAN runs of the wide cell without a guest, in the DFT code, 2 runs (192 atoms): 18 to 34 s each on 16 vCPUs (AMD EPYC, Intel Xeon).", "r²SCAN relaxation and single point of a guest at one site, in the DFT code, 6 runs (192 atoms): 1,605 to 5,742 s each on 16 vCPUs (AMD EPYC, Intel Xeon).", "HSE06 single points on r²SCAN's structures, in the DFT code (192 atoms): 245 s on one H100.", "PBEsol search for the perfect crystal's volume, in the DFT code (2 atoms): 4 s on 8 vCPUs (AMD EPYC).", "PBEsol single points on r²SCAN's structures, in the DFT code, 4 runs (192 atoms): 417 to 507 s each on 16 vCPUs (Intel Xeon 6975P-C)."]}